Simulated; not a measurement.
{"film": "amorphous Ga–Zn oxide (Ga:Zn = 2:1)", "defect": "one F in place of an O", "series": "F atoms in place of O in amorphous Ga–Zn oxide (Ga:Zn = 2:1), from site to site", "method": "Plane-wave PAW DFT in our DFT code, at the one k-point (¼, ¼, ¼) and at the film's own fixed lattice. r²SCAN found the structures, with the middle of a smooth cutoff at 330 eV in the searches and then at 540 eV. HSE06, DD-PBE0 and HISS are single points at those structures, at 510 eV. DD-PBE0 has 1/ε∞ = 0.313 of exact exchange, by the film's calculated ε∞, and HISS is a double range-separated hybrid. An even number of electrons was relaxed without spin, and then tested for a lower magnetic state in r²SCAN, but not in the hybrids. \"HSE06, relaxed\" is no single point, but has each structure converged again in HSE06. At each charge DFT relaxed starting structures about the site. Where a first round of those gave a form of the wanted sort, with an even number of electrons, a learned potential proposed more. The lowest form of that sort was taken, which needn't be the lowest in the cell. Where hops were searched, it then settled, step by step, into any lower minimum that it reaches with its charge kept, either over less than 0.2 eV or, if that minimum is no hop away, by a way no higher than its lowest hop. The film wasn't annealed about it. At +1 it's the ion F⁻ at the chosen O's site, or within 2.5 Å of it. At −1, r²SCAN searched for a form that traps two further electrons on metals, of which one lies within 4.2 Å of that site or of the ion. Where there is none, or the level (+1/−1) lies over the conduction edge, it's a shallow donor as far as this search shows, and any such trap is at most metastable. Its starts had the ion at or beside its site, so that form and level are for an ion that has had no time to diffuse away. Parting into a neutral vacancy and a distant ion is often lower, and is estimated apart, where both were calculated. That adds the vacancy's formation energy to that of the added ion that is its cell's lowest in r²SCAN, with no interaction or barrier. Charge 0 wasn't searched, since all three traps of one electron that we tested gave it to the band in a larger cell. A hop moves the defect by over 1.5 Å, or changes which anions are bonded to each other. It keeps its charge all the way, and in r²SCAN has a barrier back of at least 0.15 eV. Ways on which the charge leaves for a band weren't aimed at, and don't count. A move of under 2.5 Å counts only if the ion both loses a metal and gains one. Changing places with an O was hardly searched. A hop may only cross the void that it's in, and leaving that can take several times as much, so the lowest doesn't show how mobile it is. Its hops were aimed at places between the film's atoms. Most leave its own site vacant, though an O may move in. Those by way of a second vacancy, which may be far lower, weren't searched. A hop's barrier is r²SCAN's highest saddle over the start, with no zero-point energy or correction for images. Where it has several, those within 0.1 eV of that one were tested too, and some lower ones, as where its prefactor is large. Its rate adds the waiting time over any of them that lengthens the wait by a quarter or more in some method. An untested one may still be the slowest. A rate is along that one way, and counts no time in any minimum but the start. A hop's end may fall further. A single hop may be undone, so these aren't the activation energies of diffusion. Climbing-image nudged elastic bands (NEBs) ran towards the likeliest neighbouring minima. A saddle was sought at each hump, and any that converged was relaxed down both sides, until saddles, or NEBs with no hump, joined the two ends, or a few rounds had run. The lowest hops found are given, with each sort of end in turn. Rates are from harmonic transition-state theory with quantum modes and no thermal expansion, times Skodje and Truhlar's tunnelling factor for a parabolic barrier. A prefactor is one saddle's rate divided by exp(−barrier/kT), so it includes the zero-point energy, which the barrier leaves out. Every method's rate has r²SCAN's prefactor, in which any other mode within 15 cm⁻¹ of zero counts as 15. The modes are the whole cell's, at the lower cutoff. Structures and charges are r²SCAN's. A way that was still unjoined after a few rounds of NEBs was dropped, unless those put it under every joined hop, in which case more were run. In, Ga and Zn count as bonded to O, F or N within 2.65, 2.35 and 2.5 Å, and to Cl within 0.35 more. Two anions are bonded within 2.1 Å, or 2.3 with Cl. A metal's count of O leaves out an added O₂. Its bond to O is broken or made if it passes that length by 0.15 Å on both sides.", "film's_making": "The film is modelled by 8 cubic, periodic and stoichiometric cells of 168 atoms, with no surface and no hydrogen of their own. A learned potential cooled each from a melt, at 10 K/ps from 1,900 to 700 K, at no pressure. r²SCAN relaxed the cells to zero pressure, though a cube keeps a shear stress of about 1 GPa, and aged them: it put a vacancy (neutral, and +2) or a proton at each O, or a hydride beside each metal atom, relaxed, undid that and relaxed again, and kept any form that was over 0.04 eV lower with no O–O or metal–metal bond. A wider search can still find lower ones. A sputtered or ALD film isn't made so, and its structure may differ.", "known_errors": "At 14 sites of seven such defects in two compositions, r²SCAN's search was repeated with about twice the starts and paths. Two, of F and Cl in an O's place, found lower starts and hadn't ended. Of the others' 14 lowest barriers, eight stayed within 0.05 eV, and six fell, by 3 to 23%, so a lower hop is often missed. Converged again in cells four times as large, in r²SCAN at the lower cutoff, 13 barriers moved by 0.06 eV (root mean square; 4% of their mean), and one of them by about 20%. Another, which moves 26 atoms, didn't converge there. At the same structures, 94 r²SCAN barriers, none of them O₂'s, differed in VASP by 0.05 eV (root mean square; 4% of their mean), and the oxide ion's by 9%. Against the RPA at the same structures, 131 barriers of F, Cl, N₂ and the oxide ion differed by 8% in r²SCAN, 4% in HSE06, 5% in DD-PBE0 and 14% in HISS (root mean squares, over their mean of 1.3 eV). These defects' prefactors weren't tested, and nor was the harmonic approximation.", "lab_check": "We know of no measured barrier or rate that is surely this defect's, so these values are unchecked.", "cell": {"atoms": "Ga48 Zn24 O96", "side_Å": 12.79, "film's_density_g/cm³": 5.08}, "site": "cell 5, site 118 (Ga2Zn2), an O that was chosen at random, apart from its cell's others", "charges": [{"charge": "+1", "start": {"it_is": "a fluoride ion", "its_anions": [{"atom": "F", "its_metals_(and_how_many_O_each_has)": "Ga at 1.90 Å (3 O), Ga at 2.10 Å (4 O)", "Bader_charge_e": -0.8}]}, "search": "18 relaxations at neighbouring places, 15 NEBs and 13 saddles, some of which may be the same", "hops": [{"hop": "F moves to another place", "its_move_Å": 2.79, "its_metals": {"kept": "Ga", "lost": "Ga", "gained": "GaZn"}, "from_its_site_at_the_start_and_the_end_Å": [0.3, 2.8], "an_O_ends_within_1_Å_of_where_it_was": false, "saddles_on_the_way": 1, "film's_change": {"furthest_move": "F by 2.79 Å", "move_over_0.5_Å": "1 F, 4 O and 2 Ga", "bonds_broken": "1 Ga–O and 2 Zn–O", "bonds_made": "2 Ga–O and 1 Zn–O"}, "saddle": {"its_unstable_mode_moves_most": "F", "its_anions": [{"atom": "F", "its_metals_(and_how_many_O_each_has)": "Ga at 1.80 Å (3 O)", "Bader_charge_e": -0.79}], "atoms_within_3.5_Å_of_the_moving_F_xyz": "F 0.00 0.00 0.00; Ga -1.54 -0.92 0.10; Ga 1.18 1.85 0.85; O 2.22 0.93 -0.43; O 0.08 2.59 -0.50; O 1.69 -2.10 0.28; O -2.25 -0.10 1.51; O -2.53 -0.20 -1.27; Zn 0.39 1.68 -2.26; O -1.20 -2.70 0.08; Ga 2.90 -0.77 -0.20; O 1.89 1.00 2.33; Zn -1.83 1.84 1.81; O -0.10 2.45 2.27; Zn 0.55 -3.18 -0.89", "imaginary_wavenumber_cm⁻¹": 102}, "end": {"it_is": "a fluoride ion", "its_anions": [{"atom": "F", "its_metals_(and_how_many_O_each_has)": "Ga at 1.85 Å (3 O), Ga at 2.34 Å (5 O), Zn at 2.43 Å (3 O)", "Bader_charge_e": -0.8}]}, "end_over_the_start_eV": {"r²SCAN": 0.82, "HSE06": 0.86, "DD-PBE0": 0.9, "HISS": 0.98, "HSE06, relaxed": 0.86}, "barrier_eV": {"r²SCAN": 1.81, "HSE06": 1.8, "DD-PBE0": 1.82, "HISS": 1.84, "HSE06, relaxed": 1.8}, "barrier's_range_across_methods": {"eV": 0.05, "percent_of_their_mean": 3}, "zero-point_change_eV": 0.0, "rates": {"100 °C": {"prefactor_THz": 14.0, "log10_of_the_rate_per_second": {"r²SCAN": -11.3, "HSE06": -11.1, "DD-PBE0": -11.4, "HISS": -11.7, "HSE06, relaxed": -11.2}, "range_in_decades": 0.6}, "250 °C": {"prefactor_THz": 16.0, "log10_of_the_rate_per_second": {"r²SCAN": -4.3, "HSE06": -4.1, "DD-PBE0": -4.3, "HISS": -4.5, "HSE06, relaxed": -4.1}, "range_in_decades": 0.4}, "400 °C": {"prefactor_THz": 16.0, "log10_of_the_rate_per_second": {"r²SCAN": -0.3, "HSE06": -0.2, "DD-PBE0": -0.4, "HISS": -0.6, "HSE06, relaxed": -0.3}, "range_in_decades": 0.3}}}], "barriers_of_the_other_hops_that_were_found,_in_r²SCAN_at_the_lower_cutoff_eV": [2.59, 2.83, 3.56], "notes": ["r²SCAN's search also met a minimum 0.27 eV under the start, with the defect 2.9 Å away and 2 of the atoms moved by over 0.5 Å."]}], "note_on_the_runs": "A run of rough relaxations has up to four, with the time of all and the steps of the longest.", "run_times": ["rough r²SCAN relaxations of a search, in our DFT code, 5 runs (168 atoms): 365 to 1,474 s each on 4 vCPUs (AMD EPYC, AMD EPYC 9755, Intel Xeon).", "rough r²SCAN bands, with their saddles and descents, in our DFT code, 15 runs (168 atoms): 579 to 2,828 s each on 4 vCPUs (AMD EPYC, AMD EPYC 9755, Intel Xeon).", "r²SCAN saddle search and single point, in our DFT code (168 atoms): 389 s on 8 vCPUs (AMD EPYC 9755).", "single points in HSE06, DD-PBE0, HISS, with the search for lower states, in our DFT code, 2 runs (168 atoms): 38 to 42 s each on one H100.", "HSE06 saddle search and single point, in our DFT code (168 atoms): 28 s on one H100.", "r²SCAN relaxation and single point, in our DFT code (168 atoms): 291 s on 8 vCPUs (AMD EPYC 9755).", "HSE06 relaxation and single point, in our DFT code (168 atoms): 22 s on one H100.", "the whole cell's rough r²SCAN force constants, by finite differences, in our DFT code, 2 runs (168 atoms): 218 to 223 s each on one H100."]}